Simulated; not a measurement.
{"film": "amorphous In–Ga–Zn oxide (In:Ga:Zn = 1:3:2)", "defect": "one added F", "series": "Added F atoms in amorphous In–Ga–Zn oxide (In:Ga:Zn = 1:3:2), from site to site", "method": "Plane-wave PAW DFT in our DFT code, at the one k-point (¼, ¼, ¼) and at the film's own fixed lattice. r²SCAN found the structures, with the middle of a smooth cutoff at 330 eV in the searches and then at 540 eV. HSE06, DD-PBE0 and HISS are single points at those structures, at 510 eV. DD-PBE0 has 1/ε∞ = 0.294 of exact exchange, by the film's calculated ε∞, and HISS is a double range-separated hybrid. An even number of electrons was relaxed without spin, and then tested for a lower magnetic state in r²SCAN, but not in the hybrids. \"HSE06, relaxed\" is no single point, but has each structure converged again in HSE06. At each charge DFT relaxed starting structures about the site. Where a first round of those gave a form of the wanted sort, with an even number of electrons, a learned potential proposed more. The lowest form of that sort was taken, which needn't be the lowest in the cell. Where hops were searched, it then settled, step by step, into any lower minimum that it reaches with its charge kept, either over less than 0.2 eV or, if that minimum is no hop away, by a way no higher than its lowest hop. The film wasn't annealed about it. Only the ion F⁻ was searched, between the film's atoms or in the place of an O that it pushes out. The first starts lay within about 3.5 Å of the chosen O, and were followed wherever they relaxed to. A hop moves the defect by over 1.5 Å, or changes which anions are bonded to each other. It keeps its charge all the way, and in r²SCAN has a barrier back of at least 0.15 eV. Ways on which the charge leaves for a band weren't aimed at, and don't count. A move of under 2.5 Å counts only if the ion both loses a metal and gains one. Changing places with an O was hardly searched. A hop may only cross the void that it's in, and leaving that can take several times as much, so the lowest doesn't show how mobile it is. A hop's barrier is r²SCAN's highest saddle over the start, with no zero-point energy or correction for images. Where it has several, those within 0.1 eV of that one were tested too, and some lower ones, as where its prefactor is large. Its rate adds the waiting time over any of them that lengthens the wait by a quarter or more in some method. An untested one may still be the slowest. A rate is along that one way, and counts no time in any minimum but the start. A hop's end may fall further. A single hop may be undone, so these aren't the activation energies of diffusion. Climbing-image nudged elastic bands (NEBs) ran towards the likeliest neighbouring minima. A saddle was sought at each hump, and any that converged was relaxed down both sides, until saddles, or NEBs with no hump, joined the two ends, or a few rounds had run. The lowest hops found are given, with each sort of end in turn. Rates are from harmonic transition-state theory with quantum modes and no thermal expansion, times Skodje and Truhlar's tunnelling factor for a parabolic barrier. A prefactor is one saddle's rate divided by exp(−barrier/kT), so it includes the zero-point energy, which the barrier leaves out. Every method's rate has r²SCAN's prefactor, in which any other mode within 15 cm⁻¹ of zero counts as 15. The modes are the whole cell's, at the lower cutoff. Structures and charges are r²SCAN's. A way that was still unjoined after a few rounds of NEBs was dropped, unless those put it under every joined hop, in which case more were run. In, Ga and Zn count as bonded to O, F or N within 2.65, 2.35 and 2.5 Å, and to Cl within 0.35 more. Two anions are bonded within 2.1 Å, or 2.3 with Cl. A metal's count of O leaves out an added O₂. Its bond to O is broken or made if it passes that length by 0.15 Å on both sides.", "film's_making": "The film is modelled by 8 cubic, periodic and stoichiometric cells of 168 atoms, with no surface and no hydrogen of their own. A learned potential cooled each from a melt, at 10 K/ps from 1,900 to 700 K, at no pressure. r²SCAN relaxed the cells to zero pressure, though a cube keeps a shear stress of about 1 GPa, and aged them: it put a vacancy (neutral, and +2) or a proton at each O, or a hydride beside each metal atom, relaxed, undid that and relaxed again, and kept any form that was over 0.04 eV lower with no O–O or metal–metal bond. A wider search can still find lower ones. A sputtered or ALD film isn't made so, and its structure may differ.", "known_errors": "At 14 sites of seven such defects in two compositions, r²SCAN's search was repeated with about twice the starts and paths. Two, of F and Cl in an O's place, found lower starts and hadn't ended. Of the others' 14 lowest barriers, eight stayed within 0.05 eV, and six fell, by 3 to 23%, so a lower hop is often missed. Converged again in cells four times as large, in r²SCAN at the lower cutoff, 13 barriers moved by 0.06 eV (root mean square; 4% of their mean), and one of them by about 20%. Another, which moves 26 atoms, didn't converge there. At the same structures, 94 r²SCAN barriers, none of them O₂'s, differed in VASP by 0.05 eV (root mean square; 4% of their mean), and the oxide ion's by 9%. Against the RPA at the same structures, 131 barriers of F, Cl, N₂ and the oxide ion differed by 8% in r²SCAN, 4% in HSE06, 5% in DD-PBE0 and 14% in HISS (root mean squares, over their mean of 1.3 eV). These defects' prefactors weren't tested, and nor was the harmonic approximation.", "lab_check": "We know of no measured barrier or rate that is surely this defect's, so these values are unchecked.", "cell": {"atoms": "In12 Ga36 Zn24 O96", "side_Å": 12.77, "film's_density_g/cm³": 5.48}, "site": "cell 6, site 134, an O that was chosen at random, apart from its cell's others", "charges": [{"charge": "−1", "start": {"it_is": "a fluoride ion", "its_anions": [{"atom": "F", "its_metals_(and_how_many_O_each_has)": "Zn at 2.04 Å (4 O), Ga at 2.20 Å (4 O), In at 2.51 Å (5 O)", "Bader_charge_e": -0.81}]}, "search": "21 relaxations at neighbouring places, 32 NEBs and 22 saddles, some of which may be the same", "hops": [{"hop": "F moves to another place", "its_move_Å": 2.57, "its_metals": {"kept": "none", "lost": "InGaZn", "gained": "InGaZn"}, "saddles_on_the_way": 4, "film's_change": {"furthest_move": "F by 2.57 Å", "move_over_0.5_Å": "1 F, 5 O, 3 Zn, 2 Ga and 1 In", "bonds_broken": "1 In–O, 1 Ga–O and 5 Zn–O", "bonds_made": "4 Ga–O and 6 Zn–O"}, "saddle": {"its_unstable_mode_moves_most": "O", "its_anions": [{"atom": "F", "its_metals_(and_how_many_O_each_has)": "Ga at 1.92 Å (3 O), Ga at 2.21 Å (4 O), In at 2.49 Å (5 O)", "Bader_charge_e": -0.81}], "moving_O's_metals": "Ga at 1.82 Å (4 O), In at 2.02 Å (5 O)", "atoms_within_3.5_Å_of_the_moving_O_xyz": "O 0.00 0.00 0.00; Ga 0.33 1.74 -0.40; In -1.75 -0.98 0.24; Ga 0.78 -1.08 -2.20; F 0.52 0.82 -2.40; O -0.42 -2.20 -1.43; O 0.17 2.24 1.46; O -2.06 0.02 2.06; O 2.46 -0.88 -1.42; O 2.15 2.01 -0.45; Zn 1.37 -1.12 2.39; Ga -0.72 1.10 2.70; O 1.43 -2.69 1.01; Ga 0.08 -3.37 -0.11; O -0.53 3.06 -1.35; O -1.44 -2.94 0.90", "imaginary_wavenumber_cm⁻¹": 113}, "end": {"it_is": "a fluoride ion", "its_anions": [{"atom": "F", "its_metals_(and_how_many_O_each_has)": "Ga at 1.99 Å (4 O), Zn at 2.09 Å (4 O), In at 2.46 Å (5 O)", "Bader_charge_e": -0.8}]}, "end_over_the_start_eV": {"r²SCAN": 1.21, "HSE06": 1.27, "DD-PBE0": 1.32, "HISS": 1.55, "HSE06, relaxed": 1.27}, "barrier_eV": {"r²SCAN": 1.64, "HSE06": 1.75, "DD-PBE0": 1.82, "HISS": 2.09, "HSE06, relaxed": 1.75}, "barrier's_range_across_methods": {"eV": 0.45, "percent_of_their_mean": 25}, "zero-point_change_eV": -0.06, "rates": {"100 °C": {"prefactor_THz": 64.0, "log10_of_the_rate_per_second": {"r²SCAN": -8.4, "HSE06": -9.9, "DD-PBE0": -10.8, "HISS": -14.4, "HSE06, relaxed": -9.8}, "range_in_decades": 6.0}, "250 °C": {"prefactor_THz": 46.0, "log10_of_the_rate_per_second": {"r²SCAN": -2.2, "HSE06": -3.2, "DD-PBE0": -3.9, "HISS": -6.5, "HSE06, relaxed": -3.2}, "range_in_decades": 4.3}, "400 °C": {"prefactor_THz": 39.0, "log10_of_the_rate_per_second": {"r²SCAN": 1.3, "HSE06": 0.5, "DD-PBE0": -0.1, "HISS": -2.1, "HSE06, relaxed": 0.5}, "range_in_decades": 3.3}}}, {"hop": "F moves to another place", "its_move_Å": 4.56, "its_metals": {"kept": "none", "lost": "InGaZn", "gained": "InZn"}, "saddles_on_the_way": 6, "film's_change": {"furthest_move": "F by 4.56 Å", "move_over_0.5_Å": "1 F, 4 O, 2 Ga and 3 Zn", "bonds_broken": "1 Ga–O and 3 Zn–O", "bonds_made": "4 Ga–O and 4 Zn–O"}, "saddle": {"its_unstable_mode_moves_most": "F", "its_anions": [{"atom": "F", "its_metals_(and_how_many_O_each_has)": "Ga at 1.91 Å (4 O), Ga at 2.20 Å (4 O), In at 2.44 Å (5 O)", "Bader_charge_e": -0.81}], "atoms_within_3.5_Å_of_the_moving_F_xyz": "F 0.00 0.00 0.00; Ga -0.48 1.84 0.22; Ga 0.58 -1.48 -1.52; O -2.22 0.95 0.03; In -2.06 -1.03 0.81; O -0.80 -2.26 -0.52; O 2.18 -0.95 -0.71; O 1.31 2.25 0.20; O -0.51 2.03 2.15; In 2.66 1.20 -0.94; O 2.07 -0.20 2.27; In 2.51 -1.91 1.12; O -0.27 -1.10 -3.17", "imaginary_wavenumber_cm⁻¹": 132}, "end": {"it_is": "a fluoride ion", "its_anions": [{"atom": "F", "its_metals_(and_how_many_O_each_has)": "Zn at 1.96 Å (4 O), In at 2.17 Å (5 O)", "Bader_charge_e": -0.81}]}, "end_over_the_start_eV": {"r²SCAN": 0.08, "HSE06": 0.15, "DD-PBE0": 0.18, "HISS": 0.38, "HSE06, relaxed": 0.14}, "barrier_eV": {"r²SCAN": 1.75, "HSE06": 1.93, "DD-PBE0": 2.0, "HISS": 2.28, "HSE06, relaxed": 1.93}, "barrier's_range_across_methods": {"eV": 0.53, "percent_of_their_mean": 27}, "zero-point_change_eV": -0.05, "rates": {"100 °C": {"prefactor_THz": 26.0, "log10_of_the_rate_per_second": {"r²SCAN": -10.2, "HSE06": -12.7, "DD-PBE0": -13.6, "HISS": -17.3, "HSE06, relaxed": -12.6}, "range_in_decades": 7.2}, "250 °C": {"prefactor_THz": 20.0, "log10_of_the_rate_per_second": {"r²SCAN": -3.5, "HSE06": -5.3, "DD-PBE0": -6.0, "HISS": -8.6, "HSE06, relaxed": -5.3}, "range_in_decades": 5.1}, "400 °C": {"prefactor_THz": 17.0, "log10_of_the_rate_per_second": {"r²SCAN": 0.2, "HSE06": -1.2, "DD-PBE0": -1.8, "HISS": -3.8, "HSE06, relaxed": -1.2}, "range_in_decades": 4.0}}}], "barriers_of_the_other_hops_that_were_found,_in_r²SCAN_at_the_lower_cutoff_eV": [2.0, 2.34, 2.5, 2.52, 2.57]}], "note_on_the_runs": "A run of rough relaxations has up to four, with the time of all and the steps of the longest.", "run_times": ["rough r²SCAN relaxations of a search, in our DFT code, 6 runs (169 atoms): 101 to 1,690 s each on 4 vCPUs (AMD EPYC, Intel Xeon).", "rough r²SCAN bands, with their saddles and descents, in our DFT code, 32 runs (169 atoms): 468 to 4,391 s each on 4 vCPUs (AMD EPYC, Intel Xeon).", "r²SCAN saddle search and single point, in our DFT code, 2 runs (169 atoms): 194 to 441 s each on 8 vCPUs (AMD EPYC, Intel Xeon).", "single points in HSE06, DD-PBE0, HISS, with the search for lower states, in our DFT code, 3 runs (169 atoms): 607 to 858 s each on 16 vCPUs (AMD EPYC, Intel Xeon).", "HSE06 saddle search and single point, in our DFT code, 2 runs (169 atoms): 585 to 662 s each on 16 vCPUs (AMD EPYC).", "r²SCAN relaxation and single point, in our DFT code, 2 runs (169 atoms): 155 to 477 s each on 8 vCPUs (AMD EPYC, Intel Xeon).", "single points in HSE06, DD-PBE0, HISS, with the search for lower states, in our DFT code (169 atoms): 42 s on one H100.", "HSE06 relaxation and single point, in our DFT code, 2 runs (169 atoms): 337 to 380 s each on 16 vCPUs (AMD EPYC).", "the whole cell's rough r²SCAN force constants, by finite differences, in our DFT code, 2 runs (169 atoms): 215 to 216 s each on one H100.", "the whole cell's rough r²SCAN force constants, by finite differences, in our DFT code (169 atoms): 19,234 s on 4 vCPUs (AMD EPYC)."]}